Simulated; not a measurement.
{"material": "R-3m CuCrO₂(1-102) on F-43m CdSe(100)", "family": "junctions of semiconductors and insulators", "design": {"substrate": "CdSe F-43m", "film": "CuCrO2", "fit": 1}, "method": "One abrupt interface between two stoichiometric slabs in vacuum, at 0 K, with the film strained to the substrate. Indices are on the axes of each space group's standard setting. Each crystal was relaxed beforehand in r²SCAN+rVV10 in VASP. The learned potential PET-MAD ranked its faces and endings, and with D3 chose the arrangement, and but for magnetic metals and some other magnets set the film's thinning and inner displacements and each slab's far face, which DFT holds as they are. r²SCAN+rVV10 in our DFT code (PAW, 480 eV, dipole correction) relaxed up to 6 Å on each side of the interface, and the same atoms of each slab alone, for up to three pairs of endings. The values are those of the pair with the highest work of separation less the cost of its two cuts, which is the potential's less what the bare slabs gain in DFT. Band edges are those of the unstrained bulk crystals in HSE06, plus any spin–orbit shift from r²SCAN in VASP, lined up by the atoms' potentials in each slab's middle, and followed to the interface along any field there.", "check_against_measurements": {"summary": "The valence offsets were compared with published measurements on 103 pairs, whatever face was measured, and the conduction offsets on 40, many of them derived from measured gaps. They were 0.91 and 0.93 eV off (root mean square). Half of the valence offsets were within 0.38 eV, but 19 missed by over 1 eV, and the worst by 3.9 eV. Sorted afterwards, those with a face that is said to be made neutral by a partly filled plane, or with a warning of a field, did no better than predicting no change, and those with a gap of over 6 eV were about 1.2 eV off. The work and the dipole are unchecked. About a fifth of the library was added after this comparison: most of its magnets, ordered alloys and semimetals, every crystal of over 24 atoms, and those with Pr, Nd or a noble gas.", "properties": {"valence offset": {"bar": "missed, with a mean error in a change of 0.92 eV, against a bar of 0.35 and 1.76 for predicting no change", "least_change_taken_as_resolved": "0.95 eV"}, "conduction offset": {"bar": "missed, with a mean error in a change of 0.70 eV, against a bar of 0.35 and 1.42 for predicting no change", "least_change_taken_as_resolved": "0.95 eV"}}}, "known_limit": "Our DFT code often warns that a k-mesh, which is shifted off Γ, lacks the crystal's symmetry. For 107 bulk crystals with that warning, the HSE06 gaps were within 0.1 eV of VASP's. Its effect on the slabs is untested.", "warnings": ["HSE06 can miss a magnet's gap by over 1 eV. It makes those of iron(III)'s and chromium(III)'s oxides too wide, and those of manganese(II)'s compounds too narrow.", "Nothing tests how far the two crystals would react in time, or whether this interface could be grown. Other faces, endings or oxygen contents can give very different values."], "caution": "Some of these results are doubtful; see the notes after them.", "substrate": {"formula": "CdSe", "space_group": "F-43m", "lattice_lengths_A": [6.111, 6.111, 6.111], "face": "(100)", "cells_in_the_ending": 2, "outer_planes_before_relaxing": "Cd, Se₂ at 1.5 Å", "on_the_relaxed_bare_face": "each element's outermost atom lies at a depth of 0.0 Å for Cd and 0.1 Å for Se", "hse06_gap_eV": 1.39, "r2scan_rvv10_gap_without_spin_orbit_coupling_eV": 1.01, "spin_orbit_coupling_included": true, "bare_ionisation_energy_eV": 5.83, "bare_electron_affinity_eV": 4.44}, "film": {"formula": "CuCrO2", "space_group": "R-3m", "lattice_lengths_A": [2.933, 2.933, 17.195], "face": "(1-102)", "cells_in_the_ending": 1, "outer_planes_before_relaxing": "O, CuCr at 0.5 Å, O at 1.0 Å, O at 2.4 Å", "on_the_relaxed_bare_face": "each element's outermost atom lies at a depth of 0.0 Å for O, 0.4 Å for Cr and 0.4 Å for Cu", "space_group_note": "The group is that without the spins. The cell was relaxed in a magnetic order of lower symmetry.", "note": "The lattice lengths are the unstrained crystal's, and the bare levels the strained film's.", "hse06_gap_eV": 3.26, "r2scan_rvv10_gap_without_spin_orbit_coupling_eV": 1.89, "spin_orbit_coupling_included": false, "bare_ionisation_energy_eV": 5.6, "bare_electron_affinity_eV": 2.34}, "fit": "2 cells of CuCrO₂(1-102) on 2 of CdSe(100), with [1-10-1] along [001], in 37.3 Å² and 96 atoms; the film is strained by +2.9% and +2.5% in the plane and −2.3% along its normal", "values": {"valence_offset_eV": 0.14, "conduction_offset_eV": 2.01, "work_of_separation_J_per_m2": 0.76, "shortest_distance_across_A": 2.26, "interface_dipole_eV": -0.09, "alignment": "between types I and II, as the two valence edges are nearly level"}, "standard_errors": {}, "definitions": {"valence_offset_eV": "The film's valence edge less the substrate's.", "conduction_offset_eV": "The film's conduction edge less the substrate's.", "work_of_separation_J_per_m2": "The energy to part the interface into two relaxed slabs, with the film still strained.", "shortest_distance_across_A": "The shortest distance between an atom of the substrate and one of the film.", "interface_dipole_eV": "How far joining raises the film's levels against the substrate's, from where a common vacuum level puts them."}, "search": ["the learned potential PET-MAD, with D3's dispersion, relaxed 32 placings of 2 pairs of endings, and has a work of separation of 0.66 J/m² for this one", "CdSe(100) is made neutral by a partly filled outer plane, and ends, before relaxing and in 2 cells of its face, in Cd, Se₂ at 1.5 Å", "CuCrO₂ ends, before relaxing and in one cell of its face, in O, CuCr at 0.5 Å, O at 1.0 Å, O at 2.4 Å", "the potential has no spin, and was given Ga in place of Cr"], "other_endings": ["in the same DFT with CdSe ending in Se, Cd₂ at 1.5 Å, which ranks 0.38 J/m² behind: valence offset +0.54 eV, conduction offset +2.41 eV, dipole −0.99 eV and work of separation 0.67 J/m², with a bare ionisation energy of 7.13 eV for CdSe and O–Cd nearest across (its joined cell's furthest atom, of Se, moved 0.92 Å; less sure, for charge in r²SCAN's own bands)"], "bonding": "shortest distance across 2.26 Å (O–Cd, the film's atom first); contacts within 1.17 times their covalent radii and 0.7 Å of both atoms' shortest: O–Cd 2.7 per nm² at 2.26 Å, Cr–Se 2.7 per nm² at 2.76 Å", "magnetism": ["bulk CuCrO₂ is antiferromagnetic, with 2.8 µB on Cr, which came lowest from 4 collinear starts in VASP's r²SCAN before it was relaxed, though another nearly ties with it; longer and non-collinear orders weren't tried, and the real crystal's may differ", "in our DFT code's spheres, which differ from VASP's, its magnetic atoms nearest the interface have 2.3 to 2.4 µB on Cr, against 2.4 µB on Cr at the bare face; inside the slab they have 2.4 µB on Cr", "CuCrO₂'s cells are counted as magnetic ones, and its slab's moments needn't cancel", "CuCrO₂'s edges leave out spin–orbit coupling", "with spins started as in the bulk, the joined cell has 0.0 µB, and its parts 0.0"], "moments_of_the_structures_atoms_bohr_magnetons": [-0.0, 0.0, -0.0, 0.0, 0.0, -0.0, -0.0, 0.0, 0.0, 0.0, 0.0, 0.0, 0.0, 0.0, 0.0, 0.0, 0.0, 0.0, 0.0, 0.0, 0.0, 0.0, -0.0, -0.0, 0.0, -0.0, -0.0, 0.0, -0.0, 0.0, -0.02, 0.0, 0.0, 0.01, -2.36, 0.0, 0.0, 2.39, -0.01, -0.01, 0.01, 0.01, -2.39, 0.01, -0.01, 2.39, -0.02, -0.01, 0.01, 0.02, -2.39, 0.01, -0.01, 2.39, -0.01, -0.01, 0.0, 0.01, -2.39, -0.0, 0.0, 2.33, -0.02, 0.01, 0.0, 0.01, -2.36, 0.0, 0.0, 2.39, -0.01, -0.01, 0.01, 0.01, -2.39, 0.01, -0.01, 2.39, -0.02, -0.01, 0.01, 0.01, -2.39, 0.01, -0.01, 2.39, -0.01, -0.01, 0.0, 0.02, -2.39, -0.0, 0.0, 2.41, -0.01, 0.0], "structure": {"cell_A": [[4.321, 4.321, 0.0], [-4.321, 4.321, 0.0], [0.0, 0.0, 56.0]], "symbols": "Cd Se Se Cd Cd Se Se Cd Cd Se Se Cd Cd Se Se Cd Cd Se Se Cd Cd Se Se Cd Cd Se Se Cd Cd Se Se Cd O Cu Cr O O Cr Cu O O Cu Cr O O Cr Cu O O Cu Cr O O Cr Cu O O Cu Cr O O Cr Cu O O Cu Cr O O Cr Cu O O Cu Cr O O Cr Cu O O Cu Cr O O Cr Cu O O Cu Cr O O Cr Cu O", "substrate_atoms": 32, "positions_from_the_learned_potential_A": [[4.31, 4.31, 7.29], [1.87, 4.32, 7.41], [-1.88, 4.32, 7.41], [2.16, 2.16, 8.97], [2.16, 6.48, 8.97], [-0.0, 2.15, 10.52], [-0.01, 6.5, 10.52], [-4.32, 4.32, 12.04], [0.0, 4.32, 12.04], [2.16, 4.32, 13.56], [-2.16, 4.32, 13.56], [2.16, 2.16, 15.09], [-2.16, 2.16, 15.09], [-0.0, 2.16, 16.62], [0.0, 6.48, 16.62], [-4.32, 4.32, 18.15], [0.0, 4.32, 18.15], [2.16, 4.32, 19.67], [-2.16, 4.32, 19.67], [-2.16, 6.48, 21.2], [-2.16, 2.16, 21.2], [0.0, 2.16, 22.73], [0.0, 6.48, 22.73], [-4.32, 4.32, 24.26], [0.0, 4.32, 24.26], [2.14, 4.27, 25.78], [-2.14, 4.35, 25.79], [2.11, 2.16, 27.38], [-2.12, 2.14, 27.24], [-0.06, 1.85, 28.87], [0.06, 6.85, 28.82], [-0.09, 4.34, 29.01], [2.51, 4.97, 48.71], [-0.53, 1.92, 48.2], [2.87, 3.17, 48.19], [0.8, 3.24, 47.87], [3.0, 3.28, 46.28], [1.03, 3.47, 45.91], [-0.04, 0.24, 45.84], [1.24, 1.52, 45.42], [1.31, 3.78, 43.98], [2.62, 5.04, 43.5], [1.54, 1.8, 43.5], [-0.39, 1.97, 43.02], [1.89, 2.2, 41.61], [-0.04, 2.37, 41.13], [3.2, 3.45, 41.13], [0.19, 0.39, 40.64], [0.3, 2.77, 39.23], [1.61, 4.03, 38.75], [0.53, 0.79, 38.75], [2.92, 5.29, 38.27], [0.88, 1.19, 36.85], [-1.05, 1.36, 36.37], [2.19, 2.44, 36.37], [3.48, 3.71, 35.9], [-0.78, 1.64, 34.46], [0.51, 2.91, 34.04], [3.78, 4.01, 33.98], [1.79, 4.2, 33.63], [4.0, 4.28, 32.03], [1.97, 4.35, 31.75], [0.93, 1.31, 31.61], [2.26, 2.56, 31.21], [0.35, 7.13, 48.71], [-2.69, 4.08, 48.2], [0.71, 5.33, 48.19], [-1.36, 5.4, 47.87], [0.84, 5.45, 46.28], [-1.13, 5.63, 45.91], [-2.2, 2.4, 45.84], [-0.92, 3.68, 45.42], [-0.85, 5.94, 43.98], [0.46, 7.2, 43.5], [-0.62, 3.96, 43.5], [-2.55, 4.14, 43.02], [-0.27, 4.36, 41.61], [-2.2, 4.53, 41.13], [1.04, 5.61, 41.13], [-1.97, 2.55, 40.64], [-1.86, 4.93, 39.23], [-0.55, 6.19, 38.75], [-1.63, 2.95, 38.75], [0.76, 7.45, 38.27], [-1.28, 3.35, 36.85], [-3.21, 3.52, 36.37], [0.03, 4.6, 36.37], [1.31, 5.89, 35.9], [-2.92, 3.81, 34.45], [-1.65, 5.1, 33.98], [1.57, 6.17, 33.98], [-0.36, 6.38, 33.53], [1.84, 6.38, 32.01], [-0.19, 6.58, 31.56], [-1.13, 3.33, 31.75], [0.12, 4.64, 31.27]], "relaxed_positions_A": [[4.31, 4.31, 7.29], [1.87, 4.32, 7.41], [-1.88, 4.32, 7.41], [2.16, 2.16, 8.97], [2.16, 6.48, 8.97], [-0.0, 2.15, 10.52], [-0.01, 6.5, 10.52], [-4.32, 4.32, 12.04], [0.0, 4.32, 12.04], [2.16, 4.32, 13.56], [-2.16, 4.32, 13.56], [2.16, 2.16, 15.09], [-2.16, 2.16, 15.09], [0.0, 2.16, 16.62], [0.0, 6.48, 16.62], [-4.32, 4.32, 18.15], [0.0, 4.32, 18.15], [2.16, 4.32, 19.67], [-2.16, 4.32, 19.67], [-2.16, 6.48, 21.2], [-2.16, 2.16, 21.2], [0.0, 2.16, 22.73], [0.0, 6.48, 22.73], [-4.32, 4.32, 24.26], [0.0, 4.32, 24.26], [2.14, 4.28, 25.77], [-2.14, 4.35, 25.78], [2.1, 2.16, 27.39], [-2.15, 2.14, 27.24], [-0.07, 1.81, 28.85], [0.04, 6.81, 28.84], [-0.14, 4.3, 29.12], [2.49, 4.94, 48.67], [-0.55, 1.89, 48.17], [2.85, 3.13, 48.15], [0.78, 3.2, 47.84], [2.98, 3.25, 46.24], [1.0, 3.44, 45.87], [-0.06, 0.21, 45.81], [1.22, 1.49, 45.39], [1.29, 3.75, 43.95], [2.6, 5.01, 43.46], [1.52, 1.76, 43.46], [-0.41, 1.94, 42.98], [1.87, 2.16, 41.57], [-0.06, 2.34, 41.09], [3.17, 3.42, 41.09], [0.16, 0.36, 40.61], [0.28, 2.74, 39.19], [1.59, 4.0, 38.71], [0.51, 0.75, 38.71], [2.9, 5.25, 38.23], [0.86, 1.15, 36.82], [-1.07, 1.33, 36.34], [2.16, 2.41, 36.34], [3.45, 3.69, 35.89], [-0.77, 1.64, 34.41], [0.51, 2.91, 33.99], [3.78, 4.01, 33.96], [1.8, 4.21, 33.6], [4.04, 4.28, 32.01], [2.05, 4.4, 31.73], [1.01, 1.29, 31.69], [2.27, 2.56, 31.29], [0.33, 7.1, 48.67], [-2.71, 4.05, 48.17], [0.69, 5.29, 48.15], [-1.38, 5.36, 47.84], [0.81, 5.41, 46.24], [-1.16, 5.6, 45.87], [-2.22, 2.37, 45.81], [-0.94, 3.65, 45.39], [-0.87, 5.91, 43.95], [0.44, 7.17, 43.46], [-0.64, 3.92, 43.46], [-2.57, 4.1, 42.98], [-0.3, 4.32, 41.57], [-2.23, 4.5, 41.09], [1.01, 5.58, 41.09], [-2.0, 2.52, 40.61], [-1.88, 4.9, 39.19], [-0.57, 6.16, 38.71], [-1.65, 2.91, 38.71], [0.74, 7.41, 38.23], [-1.3, 3.31, 36.82], [-3.24, 3.49, 36.34], [0.0, 4.57, 36.34], [1.29, 5.86, 35.89], [-2.92, 3.81, 34.4], [-1.65, 5.1, 33.96], [1.59, 6.17, 33.96], [-0.36, 6.38, 33.53], [1.86, 6.43, 32.01], [-0.14, 6.62, 31.59], [-1.16, 3.4, 31.8], [0.13, 4.65, 31.34]], "largest_force_eV_per_A": 0.051}, "notes_on_the_results": {"warnings": ["CdSe's bare levels, and so the dipole, are those of its partly filled plane, and may be far from a real surface's. So may the line-up, where the crystals hardly bond.", "The joined cell has rearranged, moving an atom of Cd in CdSe by 1.3 Å, and another search could end elsewhere.", "Alone, the slab of CdSe has rearranged, moving an atom of Cd by 1.4 Å, much as in the joined cell. Its bare levels are that slab's, and the work is measured against it."]}, "run_times": ["structure search with the learned potential PET-MAD and D3 (96 atoms): 317 s on 16 vCPUs (AMD EPYC).", "r²SCAN+rVV10 potentials and edges of a bulk crystal in our DFT code, 2 runs (2 to 8 atoms): 6 to 12 s each on 16 vCPUs (AMD EPYC, Intel Xeon).", "HSE06 band edges of a bulk crystal in our DFT code, 2 runs (2 to 8 atoms): 11 to 13 s each on 16 vCPUs (AMD EPYC, Intel Xeon).", "r²SCAN+rVV10 relaxation of a slab in our DFT code, 5 runs (32 to 96 atoms): 48 to 2,522 s each on 16 vCPUs (Intel Xeon).", "r²SCAN+rVV10 single point of a slab in our DFT code, 5 runs (32 to 96 atoms): 52 to 465 s each on 16 vCPUs (Intel Xeon)."]}